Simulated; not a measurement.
{"film": "amorphous In–Ga oxide (In:Ga = 1:1)", "defect": "an added N₂ molecule", "series": "N₂ molecules in amorphous In–Ga oxide (In:Ga = 1:1), from site to site", "method": "Plane-wave PAW DFT in our DFT code, at the one k-point (¼, ¼, ¼) and at the film's own fixed lattice. r²SCAN found the structures, with the middle of a smooth cutoff at 330 eV in the searches and then at 540 eV. HSE06, DD-PBE0 and HISS are single points at those structures, at 510 eV. DD-PBE0 has 1/ε∞ = 0.275 of exact exchange, by the film's calculated ε∞, and HISS is a double range-separated hybrid. An even number of electrons was relaxed without spin, and then tested for a lower magnetic state in r²SCAN, but not in the hybrids. \"HSE06, relaxed\" is no single point, but has each structure converged again in HSE06. At each charge DFT relaxed starting structures about the site. Where a first round of those gave a form of the wanted sort, with an even number of electrons, a learned potential proposed more. The lowest form of that sort was taken, which needn't be the lowest in the cell. Where hops were searched, it then settled, step by step, into any lower minimum that it reaches with its charge kept, either over less than 0.2 eV or, if that minimum is no hop away, by a way no higher than its lowest hop. The film wasn't annealed about it. Only whole, neutral N₂ was searched. The first starts lay within about 3.5 Å of the chosen O, and were followed wherever they relaxed to. No dispersion correction was added, which would lower a molecule's energy in the film. Its turning and rattling are treated as harmonic vibrations, which is crude in a wide void. A formation energy counts from the free molecule at rest. The edges are from a 2×2×2 mesh through Γ. Electrons that spread over more than a quarter of the atoms are the band's, and give no value. Atoms' charges and spins, lengths and harmonic wavenumbers are r²SCAN's, the last with all but the defect's own atoms held. A free energy adds the ideal gases, those atoms' modes and an O₂'s spin states, less the chosen O's three modes for each O of the film that those atoms include or replace, and no other change in the film's vibrations or edges. To see whether the glass itself had relaxed, each of r²SCAN's forms was undone and relaxed, which can miss a gain. A form one hop away wasn't, and may include one. It's the end of a hop that was recorded, and others may end lower. In, Ga and Zn count as bonded to O, F or N within 2.65, 2.35 and 2.5 Å, and to Cl within 0.35 more. Two anions are bonded within 2.1 Å, or 2.3 with Cl. A metal's count of O leaves out an added O₂. Its bond to O is broken or made if it passes that length by 0.15 Å on both sides. Coordinates are in Å from the middle of the defect's anions, or from the O that has most of a lone hole, as are a form's distances to the chosen site and to other forms. The film's change leaves out any atom that is added or taken out, with its bonds.", "film's_making": "The film is modelled by 8 cubic, periodic and stoichiometric cells of 180 atoms, with no surface and no hydrogen of their own. A learned potential cooled each from a melt, at 10 K/ps from 1,900 to 700 K, at no pressure. r²SCAN relaxed the cells to zero pressure, though a cube keeps a shear stress of about 1 GPa, and aged them: it put a vacancy (neutral, and +2) or a proton at each O, or a hydride beside each metal atom, relaxed, undid that and relaxed again, and kept any form that was over 0.04 eV lower with no O–O or metal–metal bond. A wider search can still find lower ones. A sputtered or ALD film isn't made so, and its structure may differ.", "known_errors": "At 30 sites of ten such defects in three compositions, r²SCAN's search was repeated with up to twice the starts and other random shakes. Of their 55 forms, 51 kept their energy within 0.05 eV. The other four differed by 0.3 to 0.5 eV (20 to 35% of r²SCAN's mean gap), two each way, so a search can miss a lower form. In cells four times as large, relaxed again in r²SCAN at the lower cutoff and with no new search, 55 formation energies moved by 0.13 eV, and 39 levels by 0.12 (root mean squares; both about 9% of that gap). Those of charged added O, of two holes and of two trapped electrons moved by up to 0.5. At the same structures, 16 r²SCAN levels differed in VASP by 0.04 eV, and 47 formation energies by 0.08 (root mean squares; 3 and 6% of that gap).", "lab_check": "No energy or level of this defect in an amorphous film was compared with a measurement, so those and their trends with composition are unchecked.", "cell": {"atoms": "In36 Ga36 O108", "side_Å": 13.26, "film's_density_g/cm³": 6.02}, "site": "cell 7, site 88, an O that was chosen beside its cell's widest void", "cell's_gap_eV": {"r²SCAN": 1.74, "HSE06": 2.77, "DD-PBE0": 3.71, "HISS": 3.72, "HSE06, relaxed": 2.83}, "charges": [{"charge": "0", "starting_structures": "27", "it_is": "an N₂ molecule", "bonds": ["N–N at 1.097 Å"], "its_anions": [{"atom": "N", "its_metals_(and_how_many_O_each_has)": "In at 2.50 Å (5 O)", "Bader_charge_e": -0.14}, {"atom": "N", "its_metals_(and_how_many_O_each_has)": "none", "Bader_charge_e": 0.02}], "from_the_chosen_site_Å": 2.84, "film's_change": {"furthest_move": "O by 0.41 Å"}, "atoms_within_3.5_Å_xyz": "N -0.23 -0.06 0.49; N 0.23 0.06 -0.49; O -0.11 2.23 -1.48; O 0.95 -2.16 -1.29; O 1.58 1.78 1.41; O -2.40 -1.54 -0.21; Ga 2.14 -1.94 0.11; In -0.51 1.60 2.35; Ga -3.00 0.09 0.42; O 3.03 -0.29 -0.16; O -2.59 1.41 -0.78; O 1.51 -1.94 1.89; In -1.01 -2.98 -0.83; O -0.37 -0.26 -3.26; O -2.49 0.64 2.07; In 1.19 3.12 -0.16; In 0.97 1.33 -2.95", "its_own_atoms'_wavenumbers_cm⁻¹": [2349, 358, 244, 214, 168, 139], "formation_energy_eV": {"r²SCAN": 1.15, "HSE06": 1.58, "DD-PBE0": 1.55, "HISS": 1.51, "HSE06, relaxed": 1.56}, "to_add_for_a_free_energy_eV": {"against": "1 bar of N₂", "100 °C": 0.62}}], "note_on_the_runs": "A run of rough relaxations has up to four, with the time of all and the steps of the longest.", "run_times": ["rough r²SCAN relaxations of a search, in our DFT code, 8 runs (180 to 182 atoms): 126 to 2,852 s each on 4 vCPUs (AMD EPYC, Intel Xeon).", "relaxations with a learned potential, and not DFT (182 atoms): 11 s on one shared H100.", "r²SCAN relaxation and single point, in our DFT code (182 atoms): 499 s on 8 vCPUs (Intel Xeon).", "single points in HSE06, DD-PBE0, HISS, with the search for lower states, in our DFT code (182 atoms): 55 s on one H100.", "HSE06 relaxation and single point, in our DFT code (182 atoms): 28 s on one H100.", "r²SCAN force constants by finite differences, in our DFT code, 2 runs (180 to 182 atoms): 347 to 532 s each on 8 vCPUs (AMD EPYC, Intel Xeon).", "the molecule N₂ in each method, with its modes, in our DFT code (2 atoms): 189 s on 8 vCPUs (AMD EPYC).", "rough r²SCAN relaxations of a search, in our DFT code (180 atoms): 55 s on 8 vCPUs (AMD EPYC).", "r²SCAN relaxation and single point, in our DFT code (180 atoms): 15 s on one H200.", "single points in HSE06, DD-PBE0, HISS, with the search for lower states, in our DFT code (180 atoms): 53 s on one H200.", "HSE06 relaxation and single point, in our DFT code (180 atoms): 26 s on one H200.", "single points in r²SCAN, HSE06, DD-PBE0, HISS, with the search for lower states, in our DFT code (180 atoms): 165 s on one H100.", "single points in HSE06, with the search for lower states, in our DFT code (180 atoms): 39 s on one H200."]}